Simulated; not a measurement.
{"formula": "Li7MnN4", "space_group": "P4_2/nmc", "property": "effective masses", "method": {"name": "r²SCAN without spin–orbit coupling or phonons, as the bare bands' conductivity masses, averaged over each edge's carriers at 300 K", "program": "The DFT code and BoltzTraP2 26.3.1", "known_error": "We have no test on magnets, whose masses depend strongly on the functional."}, "notes": ["A carrier's mass is the harmonic mean over directions.", "The distance to the next band is the least at one k-point, among the states within 0.1 eV of the edge.", "The masses are averaged over magnetic domains.", "The moments are held in their order, which a real crystal may have lost at 300 K. Another order, even of nearly the same energy, can halve or double a heavy mass.", "Values are capped at 50 mₑ. A heavier mass is only rough, and the interpolation's noise can make it far too light.", "The remaining notes are on the crystal's structure and ground state.", "r²SCAN can choose the wrong magnetic order, or give one to a crystal that really has none."], "caution": "Some of these results are doubtful; see the notes after them.", "structure": {"origin_choice": 2, "cell": {"a": 6.67, "c": 4.807}, "sites": [["Li", "2a", 0.75, 0.25, 0.75], ["Li", "4d", 0.25, 0.25, 0.1539], ["Li", "8f", 0.0121, 0.9879, 0.25], ["Mn", "2b", 0.75, 0.25, 0.25], ["N", "8g", 0.25, 0.5257, 0.9591]], "relaxed_in": "r²SCAN", "starting_structure": "a guess, made by putting other elements into another crystal's structure, and relaxing or resizing it with learned potentials"}, "values": {"electron_mass_mₑ": 2.0, "electron_masses_by_direction_mₑ": {"in the ab plane": 1.4, "along c": 48}, "electron_density_of_states_mass_mₑ": 6.1, "effective_density_of_conduction_states_at_300_K_per_cm3": 3.8e+20, "distance_to_the_next_conduction_band_of_its_spin_eV": 0.0, "hole_mass_mₑ": 2.2, "hole_masses_by_direction_mₑ": {"in the ab plane": 1.5, "along c": "over 50"}, "hole_density_of_states_mass_mₑ": 3.0, "effective_density_of_valence_states_at_300_K_per_cm3": 1.3e+20, "distance_to_the_next_valence_band_of_its_spin_eV": 0.33}, "ground_state": {"method": "r²SCAN", "program": "dft", "energy_above_hull_meV_per_atom": 0, "magnetic_order": "antiferromagnetic"}, "notes_on_the_results": {"notes": ["Holes: 1.50 mₑ in the ab plane and 130 along c, with a harmonic mean of 2.23. Their density-of-states mass, with all bands and valleys, is 2.98 mₑ. At the edge's own wavevector, the next band of its spin lies 0.45 eV lower. Among the states within 0.1 eV of the edge, that vertical distance falls to about 0.33 eV.", "The gap of these bands, 1.19 eV, is well under HSE06's, 2.37, but HSE06 can overstate the gaps of such compounds, so either may be the nearer.", "The magnetic cell is twice as large as the crystal's primitive cell. That folds the bands, so the next band can be the same one, brought from another wavevector.", "The remaining notes are on the crystal's structure and ground state.", "Without a U, the gap in r²SCAN of a compound with moments on an open d shell can be several times too narrow."]}, "run_times": {"this_property": ["r²SCAN single point with band energies, 7 runs (48 atoms, 96 k-points, spin-polarised): from 26 s (bands at 1 k-point) to 3.0 min (bands at 242 k-points) on 16 vCPUs (Intel Xeon), summing to 12 min.", "BoltzTraP2, band interpolation and Boltzmann transport (48 atoms, 22 bands, 476 irreducible k-points): 15 s on 4 vCPUs (Intel Xeon).", "Together these used 3.1 vCPU-hours."]}}